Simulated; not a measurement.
{"material": "Fm-3m PtSn₂(111) on C2/c Y₂SiO₅(11-1)", "family": "metals on semiconductors and insulators", "design": {"substrate": "Y2SiO5", "film": "PtSn2", "fit": 1}, "method": "One abrupt interface between two stoichiometric slabs in vacuum, at 0 K, with the film strained to the substrate. Indices are on the axes of each space group's standard setting. Each crystal was relaxed beforehand in r²SCAN+rVV10 in VASP. The learned potential PET-MAD ranked its faces and endings, and with D3 chose the arrangement, and but for magnetic metals and some other magnets set the film's thinning and inner displacements and each slab's far face, which DFT holds as they are. r²SCAN+rVV10 in our DFT code (PAW, 480 eV, dipole correction) relaxed up to 6 Å on each side of the interface, and the same atoms of each slab alone, for up to three pairs of endings. The values are those of the pair with the highest work of separation less the cost of its two cuts, which is the potential's less what the bare slabs gain in DFT. Band edges are those of the unstrained bulk crystals in HSE06, plus any spin–orbit shift from r²SCAN in VASP, lined up by the atoms' potentials in each slab's middle, and followed to the interface along any field there.", "check_against_measurements": {"summary": "The barriers were compared with published measurements on 249 pairs, whatever face was measured and with a pair's two barriers related by its measured gap, and were 0.45 eV off for electrons and 0.53 for holes (root mean square), with the largest misses on wide gaps. Their differences between two substrates under one metal beat predicting none, though for electrons only narrowly without the gaps of over 5 eV, but those between two metals on one substrate didn't: they were 0.44 eV off against 0.38, though 70% of those measured at 0.2 eV or more had the right sign. The works were compared with those of 62 pairs, mostly from liquid drops on ceramics or glass and then raised by 28% (the median by which the solid metals' calculated surface energies exceed their liquids' measured surface tensions), and were 0.76 J/m² too high on average, most of all on nitrides, SiC and diamond, and their differences were worse than predicting none (1.04 against 0.54 J/m²). The dipole is unchecked. Where two metals' barriers were calculated to differ by 0.65 eV or more, the measured difference was typically a third of that, so a ranking of metals is the calculation's, and may not hold in real contacts. The 25 electron barriers that were calculated at 0.6 eV or less, with 1.5 eV or more for holes, were 0.5 eV too low on average. About a fifth of the library was added after this comparison: most of its magnets, ordered alloys and semimetals, every crystal of over 24 atoms, and those with Pr, Nd or a noble gas. Eleven electron barriers with those metals, seven of them Cr's, were then 0.77 eV off, or 0.43 without Cr on BN, which was 2.2 eV too low. Three more were stopped unfinished.", "properties": {"electron barrier": {"bar": "missed, with an error in a change of substrate of 0.63 eV, against a bar of 0.40 and 1.31 for predicting no change", "least_change_taken_as_resolved": "0.65 eV"}, "hole barrier": {"bar": "missed, with an error in a change of substrate of 0.80 eV, against a bar of 0.40 and 1.71 for predicting no change", "least_change_taken_as_resolved": "0.8 eV"}}, "failed": {"a barrier's change between two metals on one substrate": "an error of 0.44 eV, against a bar of 0.40 and 0.38 for predicting no change", "work of separation": "an error in a change of 1.04 J/m², against a bar of 0.45 and 0.54 for predicting no change"}}, "known_limit": "Against measurements of liquid metals on crystals with a gap, this method's works of separation did worse than predicting no change. They are those of ideal, clean faces, and can be many times the measured ones, above all on diamond, SiC and nitrides. Our DFT code often warns that a k-mesh, which is shifted off Γ, lacks the crystal's symmetry. For 107 bulk crystals with that warning, the HSE06 gaps were within 0.1 eV of VASP's. Its effect on the slabs is untested.", "warnings": ["Only those faces of Y₂SiO₅ that have small cells were tried, so it may have one of lower energy.", "Nothing tests how far the two crystals would react in time, or whether this interface could be grown. Other faces, endings or oxygen contents can give very different values."], "caution": "Some of these results are doubtful; see the notes after them.", "substrate": {"formula": "Y2SiO5", "space_group": "C2/c", "lattice_lengths_A": [14.412, 6.704, 10.377], "face": "(11-1)", "cells_in_the_ending": 1, "outer_planes_before_relaxing": "YO₂, YSiO₃ at 0.9 Å, Y₂O at 1.6 Å, O₂ at 2.1 Å (the cut goes through a plane of YO₃, and leaves it partly filled, with YO₂)", "on_the_relaxed_bare_face": "each element's outermost atom lies at a depth of 0.0 Å for O, 0.3 Å for Y and 1.0 Å for Si", "hse06_gap_eV": 6.56, "r2scan_rvv10_gap_without_spin_orbit_coupling_eV": 5.42, "spin_orbit_coupling_included": true, "bare_ionisation_energy_eV": 6.91, "bare_electron_affinity_eV": 0.35}, "film": {"formula": "PtSn2", "space_group": "Fm-3m", "lattice_lengths_A": [6.455, 6.455, 6.455], "face": "(111)", "cells_in_the_ending": 1, "outer_planes_before_relaxing": "Sn, Pt at 0.9 Å, Sn at 1.9 Å", "on_the_relaxed_bare_face": "each element's outermost atom lies at a depth of 0.0 Å for Sn and 1.0 Å for Pt", "note": "The lattice lengths are the unstrained crystal's, and the bare levels the strained film's.", "bare_work_function_eV": 4.34}, "fit": "4 cells of PtSn₂(111) on 1 of Y₂SiO₅(11-1), with [1-21] along [1-10], in 75.9 Å² and 176 atoms; the film is strained by +4.6% and +0.4% in the plane and −2.8% along its normal", "values": {"electron_barrier_eV": 2.41, "hole_barrier_eV": 4.15, "work_of_separation_J_per_m2": 0.85, "shortest_distance_across_A": 2.07, "interface_dipole_eV": 1.58}, "standard_errors": {}, "definitions": {"electron_barrier_eV": "The substrate's conduction edge less the Fermi level.", "hole_barrier_eV": "The Fermi level less the substrate's valence edge.", "work_of_separation_J_per_m2": "The energy to part the interface into two relaxed slabs, with the film still strained.", "shortest_distance_across_A": "The shortest distance between an atom of the substrate and one of the film.", "interface_dipole_eV": "How far joining raises the film's levels against the substrate's, from where a common vacuum level puts them."}, "search": ["the learned potential PET-MAD, with D3's dispersion, relaxed 32 placings, and has a work of separation of 0.97 J/m² for this one", "Y₂SiO₅ ends, before relaxing and in one cell of its face, in YO₂, YSiO₃ at 0.9 Å, Y₂O at 1.6 Å, O₂ at 2.1 Å (the cut goes through a plane of YO₃, and leaves it partly filled, with YO₂)", "PtSn₂ ends, before relaxing and in one cell of its face, in Sn, Pt at 0.9 Å, Sn at 1.9 Å"], "other_endings": [], "bonding": "shortest distance across 2.07 Å (Sn–O, the film's atom first); contacts within 1.17 times their covalent radii and 0.7 Å of both atoms' shortest: Sn–O 4.0 per nm² at 2.07–2.37 Å, Pt–Y 2.6 per nm² at 3.03–3.19 Å, Sn–Y 2.6 per nm² at 3.44–3.45 Å", "structure": {"cell_A": [[7.948, 0.0, 0.0], [-0.104, 9.545, 0.0], [0.0, 0.0, 50.4]], "symbols": "O O Y O O Y O Si O Y Y O O O Si O O Si O O O Y Y O Si O Y O O Y O O O O Y O O Y O Si O Y Y O O O Si O O Si O O O Y Y O Si O Y O O Y O O O O Y O O Y O Si O Y Y O O O Si O O Si O O O Y Y O Si O Y O O Y O O O O Y O O Y O Si O Y Y O O O Si O O Si O O O Y Y O Si O Y O O Y O O Sn Pt Sn Sn Pt Sn Sn Pt Sn Sn Pt Sn Sn Pt Sn Sn Pt Sn Sn Pt Sn Sn Pt Sn Sn Pt Sn Sn Pt Sn Sn Pt Sn Sn Pt Sn Sn Pt Sn Sn Pt Sn Sn Pt Sn Sn Pt Sn", "substrate_atoms": 128, "positions_from_the_learned_potential_A": [[3.55, 8.67, 7.1], [0.92, 3.66, 7.28], [4.08, 6.62, 7.42], [0.16, 1.09, 8.2], [2.62, 1.52, 7.88], [1.41, 8.83, 7.97], [5.45, 4.92, 7.9], [1.23, 2.33, 8.12], [2.19, 6.56, 8.31], [4.39, 0.55, 8.68], [0.46, 5.21, 8.74], [7.53, 7.51, 8.74], [4.87, 7.45, 9.25], [5.33, 2.5, 9.25], [5.3, 4.13, 9.3], [1.17, 2.96, 9.67], [2.55, 8.98, 9.8], [6.35, 7.93, 9.79], [6.09, 9.52, 10.01], [6.7, 4.43, 10.16], [4.0, 4.66, 10.14], [3.17, 6.75, 10.66], [7.22, 1.97, 10.56], [1.36, 5.56, 10.82], [2.29, 0.06, 11.29], [6.56, 7.28, 11.26], [2.39, 3.55, 11.4], [0.72, 0.31, 11.45], [3.17, 1.41, 11.45], [7.48, 5.4, 12.07], [2.82, 8.43, 12.21], [0.4, 3.33, 12.34], [6.28, 1.48, 12.57], [3.73, 5.92, 12.73], [7.01, 8.9, 12.81], [3.51, 3.38, 13.42], [5.94, 4.47, 13.42], [4.28, 1.24, 13.45], [0.18, 7.06, 13.53], [4.36, 4.74, 13.66], [5.17, 8.8, 14.03], [7.34, 2.8, 14.22], [3.34, 7.6, 14.27], [2.6, 0.2, 14.58], [7.85, 0.33, 14.74], [0.32, 4.82, 14.93], [0.21, 6.44, 15.04], [4.05, 5.29, 15.18], [5.45, 1.88, 15.3], [1.34, 0.72, 15.44], [1.23, 2.35, 15.54], [1.64, 6.84, 15.73], [6.89, 6.97, 15.89], [6.05, 9.11, 16.2], [2.15, 4.36, 16.26], [4.22, 7.9, 16.45], [5.13, 2.43, 16.81], [1.37, 0.11, 16.94], [5.22, 5.93, 17.03], [3.56, 2.69, 17.05], [5.99, 3.79, 17.06], [2.38, 7.8, 17.66], [5.77, 1.24, 17.74], [3.21, 5.69, 17.9], [1.16, 3.86, 18.16], [6.56, 8.31, 18.33], [2.0, 1.74, 18.4], [6.33, 5.76, 19.01], [0.82, 6.86, 19.01], [7.1, 3.62, 19.04], [3.01, 9.44, 19.12], [7.19, 7.12, 19.25], [0.16, 1.64, 19.62], [2.22, 5.19, 19.81], [6.28, 0.44, 19.86], [5.43, 2.58, 20.17], [2.73, 2.71, 20.33], [3.15, 7.2, 20.52], [3.04, 8.83, 20.63], [6.87, 7.67, 20.77], [0.33, 4.26, 20.89], [4.17, 3.11, 21.03], [4.06, 4.73, 21.14], [4.47, 9.22, 21.32], [1.77, 9.35, 21.49], [1.03, 1.95, 21.79], [4.98, 6.75, 21.85], [7.15, 0.74, 22.04], [0.01, 4.81, 22.4], [4.19, 2.49, 22.54], [0.1, 8.31, 22.62], [6.39, 5.07, 22.64], [0.87, 6.17, 22.65], [5.31, 0.65, 23.25], [0.65, 3.63, 23.33], [6.04, 8.07, 23.49], [3.93, 6.25, 23.72], [1.55, 1.13, 23.95], [4.79, 4.15, 23.93], [1.13, 8.17, 24.71], [3.64, 9.2, 24.57], [1.97, 6.03, 24.69], [5.74, 2.25, 24.79], [2.1, 9.49, 24.86], [3.01, 4.06, 25.28], [5.08, 7.53, 25.37], [1.23, 2.81, 25.46], [0.34, 4.92, 25.95], [5.56, 5.19, 25.75], [6.04, 9.53, 26.12], [5.96, 1.6, 26.26], [1.95, 0.49, 26.4], [3.17, 6.81, 26.42], [6.92, 5.44, 26.66], [6.88, 7.06, 26.79], [7.44, 2.07, 26.78], [4.76, 2.05, 27.26], [4.02, 4.28, 27.36], [0.01, 8.94, 27.28], [2.11, 3.07, 27.75], [2.96, 7.18, 28.01], [6.55, 4.6, 27.99], [3.03, 1.06, 28.35], [1.4, 7.54, 28.32], [3.87, 8.49, 28.38], [0.11, 3.12, 28.66], [3.49, 5.85, 28.77], [0.74, 0.88, 28.86], [5.86, 5.68, 43.3], [3.21, 5.68, 42.24], [4.48, 8.07, 41.52], [3.24, 5.67, 39.56], [4.53, 8.06, 38.71], [5.86, 5.68, 37.84], [4.54, 8.05, 35.95], [5.89, 5.65, 35.07], [3.28, 5.67, 34.19], [6.04, 5.53, 32.24], [3.34, 5.75, 31.48], [4.58, 8.16, 30.59], [5.91, 0.9, 43.3], [3.26, 0.91, 42.24], [4.53, 3.3, 41.52], [3.29, 0.9, 39.56], [4.58, 3.29, 38.71], [5.92, 0.9, 37.84], [4.6, 3.28, 35.95], [5.91, 0.9, 35.14], [3.23, 0.94, 34.24], [5.88, 0.88, 32.43], [3.3, 0.85, 31.5], [4.67, 3.16, 30.57], [1.86, 8.06, 43.3], [7.16, 8.06, 42.24], [0.58, 0.91, 41.52], [7.19, 8.06, 39.56], [0.63, 0.9, 38.71], [1.86, 8.06, 37.84], [0.65, 0.9, 35.95], [1.88, 8.02, 35.09], [7.15, 8.04, 34.21], [1.95, 7.95, 32.36], [7.17, 8.0, 31.47], [0.65, 0.75, 30.94], [1.91, 3.29, 43.3], [7.21, 3.29, 42.24], [0.53, 5.68, 41.52], [7.24, 3.29, 39.56], [0.58, 5.67, 38.71], [1.92, 3.29, 37.84], [0.6, 5.67, 35.95], [1.96, 3.34, 35.06], [7.24, 3.28, 34.28], [1.99, 3.42, 32.23], [7.27, 3.09, 31.57], [0.66, 6.09, 30.19]], "relaxed_positions_A": [[3.55, 8.67, 7.1], [0.92, 3.66, 7.28], [4.08, 6.62, 7.42], [0.16, 1.09, 8.2], [2.62, 1.52, 7.88], [1.41, 8.83, 7.97], [5.45, 4.92, 7.9], [1.23, 2.33, 8.12], [2.19, 6.56, 8.31], [4.39, 0.55, 8.68], [0.46, 5.21, 8.74], [7.53, 7.51, 8.74], [4.87, 7.45, 9.25], [5.33, 2.5, 9.25], [5.3, 4.13, 9.3], [1.17, 2.96, 9.67], [2.55, 8.98, 9.8], [6.35, 7.93, 9.79], [6.09, 9.52, 10.01], [6.7, 4.43, 10.16], [4.0, 4.66, 10.14], [3.17, 6.75, 10.66], [7.22, 1.97, 10.56], [1.36, 5.56, 10.82], [2.29, 0.06, 11.29], [6.56, 7.28, 11.26], [2.39, 3.55, 11.4], [0.72, 0.31, 11.45], [3.17, 1.41, 11.45], [7.48, 5.4, 12.07], [2.82, 8.43, 12.21], [0.4, 3.33, 12.34], [6.28, 1.48, 12.57], [3.73, 5.92, 12.73], [7.01, 8.9, 12.81], [3.51, 3.38, 13.42], [5.94, 4.47, 13.42], [4.28, 1.24, 13.45], [0.18, 7.06, 13.53], [4.36, 4.74, 13.66], [5.17, 8.8, 14.03], [7.34, 2.8, 14.22], [3.34, 7.6, 14.27], [2.6, 0.2, 14.58], [7.85, 0.33, 14.74], [0.32, 4.82, 14.93], [0.21, 6.44, 15.04], [4.05, 5.29, 15.18], [5.45, 1.88, 15.3], [1.34, 0.72, 15.44], [1.23, 2.35, 15.54], [1.64, 6.84, 15.73], [6.89, 6.97, 15.89], [6.05, 9.11, 16.2], [2.15, 4.36, 16.26], [4.22, 7.9, 16.45], [5.13, 2.43, 16.81], [1.37, 0.11, 16.94], [5.22, 5.93, 17.03], [3.56, 2.69, 17.05], [5.99, 3.79, 17.06], [2.38, 7.8, 17.66], [5.77, 1.24, 17.74], [3.21, 5.69, 17.9], [1.16, 3.86, 18.16], [6.56, 8.31, 18.33], [2.0, 1.74, 18.4], [6.33, 5.76, 19.01], [0.82, 6.86, 19.01], [7.1, 3.62, 19.04], [3.01, 9.44, 19.12], [7.19, 7.12, 19.25], [0.16, 1.64, 19.62], [2.22, 5.19, 19.81], [6.28, 0.44, 19.86], [5.43, 2.58, 20.17], [2.73, 2.71, 20.33], [3.15, 7.2, 20.52], [3.04, 8.83, 20.63], [6.87, 7.67, 20.77], [0.33, 4.26, 20.89], [4.17, 3.11, 21.03], [4.06, 4.73, 21.14], [4.47, 9.22, 21.32], [1.77, 9.35, 21.49], [1.03, 1.95, 21.79], [4.98, 6.75, 21.85], [7.15, 0.74, 22.04], [0.01, 4.81, 22.4], [4.19, 2.49, 22.54], [0.1, 8.31, 22.62], [6.39, 5.07, 22.64], [0.87, 6.17, 22.65], [5.31, 0.65, 23.25], [0.65, 3.63, 23.33], [6.04, 8.07, 23.49], [3.92, 6.25, 23.71], [1.55, 1.15, 23.94], [4.78, 4.15, 23.95], [1.12, 8.19, 24.69], [3.64, 9.2, 24.53], [1.96, 6.03, 24.69], [5.76, 2.27, 24.78], [2.1, 9.5, 24.85], [3.01, 4.07, 25.29], [5.07, 7.55, 25.38], [1.23, 2.82, 25.49], [0.33, 4.92, 25.95], [5.55, 5.21, 25.76], [6.06, 9.53, 26.07], [5.98, 1.6, 26.24], [1.96, 0.49, 26.39], [3.12, 6.94, 26.35], [6.91, 5.44, 26.67], [6.89, 7.06, 26.8], [7.44, 2.06, 26.8], [4.76, 2.01, 27.24], [4.05, 4.23, 27.38], [0.01, 8.96, 27.25], [2.11, 3.06, 27.76], [2.98, 7.22, 27.96], [6.53, 4.56, 27.98], [3.03, 1.04, 28.36], [1.43, 7.58, 28.35], [3.91, 8.51, 28.36], [0.13, 3.14, 28.7], [3.5, 5.87, 28.66], [0.75, 0.87, 28.86], [5.87, 5.6, 43.31], [3.22, 5.61, 42.26], [4.49, 8.0, 41.53], [3.25, 5.6, 39.58], [4.54, 7.99, 38.72], [5.88, 5.61, 37.86], [4.56, 7.98, 35.97], [5.9, 5.56, 35.08], [3.29, 5.57, 34.22], [6.04, 5.45, 32.22], [3.32, 5.71, 31.56], [4.59, 8.05, 30.58], [5.92, 0.83, 43.31], [3.27, 0.84, 42.26], [4.55, 3.23, 41.53], [3.3, 0.83, 39.58], [4.6, 3.22, 38.72], [5.93, 0.83, 37.86], [4.61, 3.21, 35.97], [5.92, 0.85, 35.16], [3.22, 0.88, 34.24], [5.84, 0.76, 32.43], [3.26, 0.78, 31.53], [4.64, 3.14, 30.59], [1.87, 7.99, 43.31], [7.17, 7.99, 42.26], [0.6, 0.84, 41.53], [7.2, 7.99, 39.58], [0.65, 0.83, 38.72], [1.88, 7.99, 37.86], [0.66, 0.83, 35.97], [1.9, 7.96, 35.11], [7.14, 7.96, 34.21], [1.93, 7.9, 32.38], [7.17, 7.92, 31.5], [0.62, 0.66, 30.91], [1.92, 3.22, 43.31], [7.22, 3.22, 42.26], [0.55, 5.61, 41.53], [7.25, 3.21, 39.58], [0.6, 5.6, 38.72], [1.93, 3.22, 37.86], [0.61, 5.6, 35.97], [1.94, 3.27, 35.08], [7.24, 3.21, 34.28], [1.95, 3.35, 32.21], [7.22, 2.95, 31.6], [0.76, 6.14, 30.1]], "largest_force_eV_per_A": 0.055}, "notes_on_the_results": {"warnings": ["Y₂SiO₅'s bare levels, and so the dipole, are those of its partly filled plane, and may be far from a real surface's. So may the line-up, where the crystals hardly bond."]}, "run_times": ["structure search with the learned potential PET-MAD and D3 (176 atoms): 386 s on 16 vCPUs (AMD EPYC).", "r²SCAN+rVV10 potentials and edges of a bulk crystal in our DFT code (32 atoms): 22 s on 16 vCPUs (Intel Xeon).", "HSE06 band edges of a bulk crystal in our DFT code (32 atoms): 7 s on 60 vCPUs (AMD EPYC).", "r²SCAN+rVV10 relaxation of a slab in our DFT code, 3 runs (48 to 176 atoms): 67 to 694 s each on 16 vCPUs (AMD EPYC, Intel Xeon).", "r²SCAN+rVV10 single point of a slab in our DFT code (176 atoms): 241 s on 60 vCPUs (AMD EPYC).", "r²SCAN+rVV10 single point of a slab in our DFT code, 2 runs (48 to 128 atoms): 57 to 103 s each on 16 vCPUs (AMD EPYC, Intel Xeon)."]}